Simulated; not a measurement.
{"reaction": "NiCl2 + Si2H6 → NiHCl + SiH3SiH2Cl", "what": "Exchange of ligands in the gas: Cl on Ni changes places with H on the Si of Si2H6.", "about": "One reaction of two uncharged molecules in the gas. The first is a precursor for atomic layer or chemical vapour deposition, a fragment of one or the product of its earlier exchanges, and the other a co-reactant, etchant, by-product or radical that it may meet. Such reactions run where doses overlap, and are only analogues of those on a surface. The reaction was listed by rule, so the same pair may react faster in another way, and its molecules may never have been made. Each is taken as a monomer, though some, such as BH3 and many of Al's, dimerise. Formulas show which atoms are joined, and no multiple bonds.", "method": {"program": "PySCF 2.15.1, in Gaussian basis sets with density fitting. Elements beyond Kr have scalar-relativistic core potentials, and lighter ones no relativity.", "search": "The learned potential OrbMol-v2 searched each molecule's shapes, conformers and spins. It sought the path from random guesses with the bonds half made, and by drawing the free molecules together, and followed each saddle down on both sides. Isomers of one complex are taken to interconvert freely.", "structures": "The lowest few forms of each molecule and the lowest path's saddles were relaxed in ωB97X-D3(BJ), in def2-TZVP with def2-SVP on C and H. So were that path's intermediates, and the reactants' complex and the deepest one where the potential binds them by over 34 kJ/mol, in one whole spin. That functional also gave the harmonic vibrations (by finite differences), the dipoles, the Mayer bond orders and the Hirshfeld charges, whose free atoms are spherical, spin-restricted Hartree–Fock ones.", "energies": "Single points on those structures in def2-TZVPD, with no counterpoise correction. ωB97M-V is the main method, and each molecule has the spin that is lowest in it. Open shells are unrestricted, and so is a singlet saddle, pair's complex or molecule with a partly filled d shell, where ωB97X-D3(BJ) finds that lower. Those states were tested for stability only in that functional, from which the others start. The d⁰ molecules of Cr, Ru and Os were tested too, unless a doubt says otherwise, but are taken as open shells only where all four functionals prefer that by 8 kJ/mol or more, since exact exchange favours it. Other singlet molecules are restricted and untested. r²SCAN has no exact exchange, and usually puts barriers too low. Spin–orbit coupling is left out, but for the levels of free O, OH and halogen atoms, which are from separate first-order PBE0 runs in our DFT code.", "CCSD(T)": "On restricted Hartree–Fock orbitals with a frozen core, in def2-TZVPP, plus MP2's change on going to def2-QZVPP. It isn't extrapolated to a complete basis. Transition metals' outer s and p shells, and the d shells of Ga to Br and In to I, are correlated in these valence bases with no counterpoise correction, which overbinds their saddles and complexes (by up to 26 kJ/mol, or 39%, in a few tests in MP2).", "thermal_terms": "Ideal gases at 1 bar, of rigid rotors with unscaled harmonic vibrations, each in one conformer. The entropy of modes under about 100 cm⁻¹ is damped by Grimme's formula. All the methods share these terms.", "rates": "Transition-state theory from the free reactants over each saddle, with Eckart's tunnelling. That is in series with their meeting, as hard spheres 5 Å across, and with the products' parting, by detailed balance with such a meeting (or for a single product, with its falling apart at kT/h). They're forward rates, in the limit of high pressure, with any complex in a steady state. An error of 10 kJ/mol changes one eightfold at 300 °C. The shared entropies' error can be tenfold too, and isn't in the spread."}, "known_errors": ["Against measurements on small molecules, ωB97M-V missed three of our five marks. Its reaction enthalpies are off by 7 kJ/mol on average (8%) in 27 cases with no transition metal, which passed, and by 20 (24%) in 14 with one, which missed. Its 16 rates of abstraction are off threefold on average, which passed. Its 12 other rates are off twentyfold, and their changes between like cases by 106%, which missed. The worst are its only two of transition metals: Ti(NMe2)4 with NH3 is ten million times too slow, for no known reason, and Fe(CO)4 with H2, which changes spin, 20,000 times too fast. Its 20 activation energies are off by 7 kJ/mol (42%), which missed. In that order CCSD(T), which lacks that Ti case, is off by 6%, 16%, elevenfold, eightfold and 21%. Four more cases have no calculated rate. Nearly all the rates are of silanes and germanes, and none is of Mo, W, Ru, Rh or Ir, nor of an exchange between centres, a silylation, an addition to an oxo or a transfer of O.", "In 47 random cases with a rate, most of them small, a separate search from other random starts gave one over ten times higher in 1 (2%), by 300,000 times, and over ten times lower in 2.", "DFT refines only the potential's lowest saddle for a stage, unless that fails. "], "molecules": {"NiCl2": {"spin": "triplet", "reacting_bonds": ["Ni–Cl 2.07 Å, order 1.15"], "charges_e": ["Ni +0.41"], "dipole_D": 0.01, "symmetry_number": 2}, "Si2H6": {"spin": "singlet", "reacting_bonds": ["Si–H 1.49 Å, order 0.95"], "charges_e": ["Si +0.20"], "dipole_D": 0.0, "symmetry_number": 6}, "NiHCl": {"spin": "triplet", "other_spins_over_it_kJ_mol": {"singlet, as one determinant that mixes spins (⟨S²⟩ is 0.75 in ωB97M-V), so the pure spin's gap can be twice this": {"ωB97M-V": 43.7, "PW6B95-D3(BJ)": 40.1, "PBE0-D3(BJ)": 46.0, "r²SCAN-D4": 38.9}}, "reacting_bonds": ["Ni–H 1.52 Å, order 0.96"], "charges_e": ["Ni +0.42"], "dipole_D": 2.62, "symmetry_number": 1}, "SiH3SiH2Cl": {"spin": "singlet", "reacting_bonds": ["Si–Cl 2.06 Å, order 1.11"], "charges_e": ["Si +0.25"], "dipole_D": 1.44, "symmetry_number": 1}}, "reaction_enthalpy_at_298_K_kJ_mol": {"ωB97M-V": 55.8, "PW6B95-D3(BJ)": 63.3, "PBE0-D3(BJ)": 59.9, "r²SCAN-D4": 73.3, "CCSD(T)": 64.8, "range": "17.5 kJ/mol, 28% of their mean size", "signs": "agree"}, "of_which_zero_point_kJ_mol": -4.7, "reaction_entropy_at_298_K_J_mol_K": 31.5, "ωB97M-V_reaction_free_energy_at_1_bar_kJ_mol": {"100 °C": 43.8, "200 °C": 40.2, "300 °C": 36.5, "400 °C": 32.8}, "paths": [{"whole_spin": "triplet", "tries": 240, "path": "The lowest found. A lower one may exist.", "stages": [{"saddle_between": "the reactants' complex and the products' complex, by descents in DFT", "imaginary_mode_cm-1": "244i", "enthalpy_over_the_free_reactants_at_298_K_kJ_mol": {"ωB97M-V": 36.2, "PW6B95-D3(BJ)": 25.6, "PBE0-D3(BJ)": 23.6, "r²SCAN-D4": 19.3, "CCSD(T)": 30.9, "range": "16.9 kJ/mol, 62% of their mean size", "signs": "agree"}, "of_which_zero_point_kJ_mol": 8.6, "entropy_at_298_K_J_mol_K": -153.8, "parting": ["Ni–Cl 2.32 Å, order 0.52", "Si–H 1.76 Å, order 0.42"], "forming": ["Ni–H 1.62 Å, order 0.51", "Si–Cl 2.29 Å, order 0.69"], "other_bonds_between_the_two": ["Ni–Si 2.76 Å, order 0.23", "Ni–H 1.85 Å, order 0.25", "Ni–Si 2.69 Å, order 0.26"], "charge_on_the_first_reactants_atoms_e": -0.11, "spin_on_them": 1.8, "structure_Å": "Ni 0.00 0.00 0.00; Cl 1.24 0.55 1.63; Cl -0.70 0.56 -2.14; Si -2.53 -1.07 0.26; H -3.83 -0.37 0.11; H -1.62 0.00 0.88; H -2.59 -2.14 1.28; Si -1.38 -1.58 -1.68; H 0.05 -1.47 -0.67; H -0.86 -2.98 -1.78; H -2.24 -1.49 -2.90"}], "lowest_complexes_found": [{"what": "the reactants' complex", "enthalpy_over_the_free_reactants_at_298_K_kJ_mol": {"ωB97M-V": -35.9, "PW6B95-D3(BJ)": -39.7, "PBE0-D3(BJ)": -41.3, "r²SCAN-D4": -40.7, "range": "5.4 kJ/mol, 14% of their mean size", "signs": "agree"}, "entropy_at_298_K_J_mol_K": -143.5, "parting": ["Ni–Cl 2.19 Å, order 0.84", "Si–H 1.53 Å, order 0.71"], "forming": ["Ni–H 1.84 Å, order 0.25", "Si–Cl 3.24 Å, order 0.06"], "other_bonds_between_the_two": ["Ni–Si 2.69 Å, order 0.25", "Ni–Si 2.69 Å, order 0.25", "Ni–H 1.84 Å, order 0.25"], "charge_on_the_first_reactants_atoms_e": -0.26, "spin_on_them": 1.86}]}], "rates": {"°C": [100, 200, 300, 400], "log10_rate_constant_cm3_per_molecule_and_s": {"ωB97M-V": [-19.5, -18.3, -17.5, -16.9], "PW6B95-D3(BJ)": [-18.1, -17.1, -16.5, -16.0], "PBE0-D3(BJ)": [-17.8, -16.9, -16.3, -15.9], "r²SCAN-D4": [-18.1, -16.5, -15.9, -15.6], "CCSD(T)": [-18.8, -17.7, -17.0, -16.5], "range": [1.7, 1.8, 1.6, 1.3]}, "ωB97M-V_log10_chance_per_collision": [-10.1, -8.9, -8.1, -7.5], "ωB97M-V_limited_at_300_°C_by": "a saddle", "ωB97M-V_tunnelling_factor_at_the_highest_saddle": [1.0, 1.0, 1.0, 1.0]}, "doubts": ["Some of these results are doubtful; see the notes after them."], "notes_on_the_results": {"doubts": ["CCSD(T) is unsure for NiHCl, whose T1 diagnostic is 0.046."]}, "run_times": ["search over shapes, conformers and spins, with the learned potential OrbMol-v2, 4 runs (3 to 8 atoms): 10 to 16 s each on 4 vCPUs (AMD EPYC, Intel Xeon).", "ωB97X-D3(BJ) relaxations and vibrations, and single points in four functionals, in PySCF, 2 runs (3 atoms): 128 to 596 s each on 16 vCPUs (AMD EPYC).", "ωB97X-D3(BJ) relaxations and vibrations, and single points in four functionals, in PySCF, 2 runs (8 atoms): 60 to 114 s each on 4 vCPUs (AMD EPYC, Intel Xeon).", "search for a reaction's path, with the learned potential OrbMol-v2, 2 runs (11 atoms): 300 to 451 s each on 16 vCPUs (AMD EPYC).", "ωB97X-D3(BJ) saddle search and vibrations, and single points in four functionals, in PySCF (11 atoms): 2,221 s on 8 vCPUs (AMD EPYC).", "ωB97X-D3(BJ) relaxation of a complex, its vibrations, and single points in four functionals, in PySCF (11 atoms): 2,252 s on 8 vCPUs (AMD EPYC).", "CCSD(T) in a triple-zeta basis, and MP2 in that and a quadruple-zeta one, in PySCF (11 atoms): 14,848 s on 16 vCPUs (AMD EPYC).", "CCSD(T) in a triple-zeta basis, and MP2 in that and a quadruple-zeta one, in PySCF (3 atoms): 410 s on 8 vCPUs (AMD EPYC).", "CCSD(T) in a triple-zeta basis, and MP2 in that and a quadruple-zeta one, in PySCF, 3 runs (3 to 8 atoms): 59 to 214 s each on 4 vCPUs (AMD EPYC, Intel Xeon)."]}